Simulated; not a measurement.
{"formula": "Gd2Sc2Ge2O", "space_group": "I4/mmm", "property": "plasma frequency and Fermi velocity", "method": {"name": "r²SCAN", "program": "The DFT code and BoltzTraP2 26.3.1", "known_error": "In our tests on 28 metals, its plasma frequencies missed the measured ones by 13% in the median and were mostly too high, most of all in the magnets Fe and FeSn, at 1.7 and 2.6 times the measured."}, "notes": ["BoltzTraP2 interpolated the bands from 351 irreducible k-points. The sums over the Fermi surface are at 300 K, without spin–orbit coupling. The plasma frequency is Drude's, unscreened. All electrons are taken to have one mean free path λ, which isn't calculated. Correlations that make electrons heavier are left out.", "These are the figures of the magnetic order that is given, and can change much with that order.", "The remaining notes are on the crystal's structure and ground state.", "r²SCAN can choose the wrong magnetic order in a metal."], "values": {"plasma_frequency_eV": 2.25, "rms_fermi_velocity_1e5_m_per_s": 3.8, "resistivity_times_mean_free_path_1e-16_ohm_m2": 38.2, "lowest_plasma_frequency_eV": 1.83, "highest_plasma_frequency_eV": 2.44, "resistivity_times_mean_free_path_along_best_axis_1e-16_ohm_m2": 33.6, "resistivity_times_mean_free_path_along_worst_axis_1e-16_ohm_m2": 52.6, "spin_polarisation_of_current_percent": 49}, "structure": {"cell": {"a": 4.235, "c": 15.725}, "sites": [["Gd", "4e", 0, 0, 0.1753], ["Sc", "4c", 0, 0.5, 0], ["Ge", "4e", 0, 0, 0.3727], ["O", "2a", 0, 0, 0]], "relaxed_in": "r²SCAN", "starting_structure": "a guess, made by putting other elements into another crystal's structure, and relaxing or resizing it with learned potentials"}, "ground_state": {"method": "r²SCAN", "program": "dft", "energy_above_hull_meV_per_atom": 0, "magnetic_order": "ferromagnetic"}, "notes_on_the_results": {"notes": ["The plasma frequency is 2.44 eV in the ab plane and 1.83 along c, with a root mean square of 2.25.", "The resistivity times λ is 33.6 × 10⁻¹⁶ Ω m² in the ab plane and 52.6 along c, with a harmonic mean of 38.2.", "The mean plasma frequency is 1.94 eV for the majority spin and 1.14 eV for the minority spin, which add in squares. In these sums the two spins have 0.19 and 0.08 states per eV and atom, with root-mean-square velocities of 3.87 and 3.62 × 10⁵ m/s. With one relaxation time, the current's spin polarisation is 49%, in favour of the majority spin."]}, "run_times": {"this_property": ["r²SCAN single point with band energies, 5 runs (7 atoms, 800 k-points, spin-polarised): from 17 s (bands at 60 k-points) to 26 s (bands at 320 k-points) on 16 vCPUs (Intel Xeon), summing to 1.8 min.", "BoltzTraP2, band interpolation and Boltzmann transport, 3 runs (7 atoms, 8 bands): from 4 s (60 irreducible k-points) to 5 s (351 irreducible k-points) on 4 vCPUs (Intel Xeon), summing to 13 s.", "Together these used 30 vCPU-minutes."]}}